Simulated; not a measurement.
{"material": "C2/c Nb₂O₅(001) on I4/mmm Ca₂ZnN₂(110)", "family": "junctions of semiconductors and insulators", "design": {"substrate": "Ca2ZnN2", "film": "Nb2O5", "fit": 1}, "method": "One abrupt interface between two stoichiometric slabs in vacuum, at 0 K, with the film strained to the substrate. Indices are on the axes of each space group's standard setting. Each crystal was relaxed beforehand in r²SCAN+rVV10 in VASP. The learned potential PET-MAD ranked its faces and endings, and with D3 chose the arrangement, and but for magnetic metals and some other magnets set the film's thinning and inner displacements and each slab's far face, which DFT holds as they are. r²SCAN+rVV10 in our DFT code (PAW, 480 eV, dipole correction) relaxed up to 6 Å on each side of the interface, and the same atoms of each slab alone, for up to three pairs of endings. The values are those of the pair with the highest work of separation less the cost of its two cuts, which is the potential's less what the bare slabs gain in DFT. Band edges are those of the unstrained bulk crystals in HSE06, plus any spin–orbit shift from r²SCAN in VASP, lined up by the atoms' potentials in each slab's middle, and followed to the interface along any field there.", "check_against_measurements": {"summary": "The valence offsets were compared with published measurements on 103 pairs, whatever face was measured, and the conduction offsets on 40, many of them derived from measured gaps. They were 0.91 and 0.93 eV off (root mean square). Half of the valence offsets were within 0.38 eV, but 19 missed by over 1 eV, and the worst by 3.9 eV. Sorted afterwards, those with a face that is said to be made neutral by a partly filled plane, or with a warning of a field, did no better than predicting no change, and those with a gap of over 6 eV were about 1.2 eV off. The work and the dipole are unchecked. About a fifth of the library was added after this comparison: most of its magnets, ordered alloys and semimetals, every crystal of over 24 atoms, and those with Pr, Nd or a noble gas.", "properties": {"valence offset": {"bar": "missed, with a mean error in a change of 0.92 eV, against a bar of 0.35 and 1.76 for predicting no change", "least_change_taken_as_resolved": "0.95 eV"}, "conduction offset": {"bar": "missed, with a mean error in a change of 0.70 eV, against a bar of 0.35 and 1.42 for predicting no change", "least_change_taken_as_resolved": "0.95 eV"}}}, "known_limit": "Our DFT code often warns that a k-mesh, which is shifted off Γ, lacks the crystal's symmetry. For 107 bulk crystals with that warning, the HSE06 gaps were within 0.1 eV of VASP's. Its effect on the slabs is untested.", "warnings": ["Nothing tests how far the two crystals would react in time, or whether this interface could be grown. Other faces, endings or oxygen contents can give very different values."], "substrate": {"formula": "Ca2ZnN2", "space_group": "I4/mmm", "lattice_lengths_A": [3.563, 3.563, 12.53], "face": "(110)", "cells_in_the_ending": 1, "outer_planes_before_relaxing": "Ca₂ZnN₂, Ca₂ZnN₂ at 2.5 Å", "on_the_relaxed_bare_face": "each element's outermost atom lies at a depth of 0.0 Å for Zn, 0.1 Å for Ca and 0.1 Å for N", "hse06_gap_eV": 1.6, "r2scan_rvv10_gap_without_spin_orbit_coupling_eV": 0.94, "spin_orbit_coupling_included": true, "bare_ionisation_energy_eV": 4.17, "bare_electron_affinity_eV": 2.57}, "film": {"formula": "Nb2O5", "space_group": "C2/c", "lattice_lengths_A": [12.77, 4.868, 5.545], "face": "(001)", "cells_in_the_ending": 1, "outer_planes_before_relaxing": "O, O at 0.9 Å, Nb₂O at 1.5 Å, O at 2.2 Å", "on_the_relaxed_bare_face": "each element's outermost atom lies at a depth of 0.0 Å for O and 1.4 Å for Nb", "note": "The lattice lengths are the unstrained crystal's, and the bare levels the strained film's.", "hse06_gap_eV": 4.11, "r2scan_rvv10_gap_without_spin_orbit_coupling_eV": 3.09, "spin_orbit_coupling_included": true, "bare_ionisation_energy_eV": 9.04, "bare_electron_affinity_eV": 4.94}, "fit": "1 cell of Nb₂O₅(001) on 1 of Ca₂ZnN₂(110), with [010] along [1-10], in 31.6 Å² and 94 atoms; the film is strained by +3.5% and −1.9% in the plane and −0.6% along its normal", "values": {"valence_offset_eV": -2.68, "conduction_offset_eV": -0.17, "work_of_separation_J_per_m2": 1.74, "shortest_distance_across_A": 1.98, "interface_dipole_eV": 2.2, "alignment": "staggered (type II), with the lower conduction edge in Nb₂O₅ and the higher valence edge in Ca₂ZnN₂"}, "standard_errors": {}, "definitions": {"valence_offset_eV": "The film's valence edge less the substrate's.", "conduction_offset_eV": "The film's conduction edge less the substrate's.", "work_of_separation_J_per_m2": "The energy to part the interface into two relaxed slabs, with the film still strained.", "shortest_distance_across_A": "The shortest distance between an atom of the substrate and one of the film.", "interface_dipole_eV": "How far joining raises the film's levels against the substrate's, from where a common vacuum level puts them."}, "search": ["the learned potential PET-MAD, with D3's dispersion, relaxed 32 placings, and has a work of separation of 1.82 J/m² for this one", "Ca₂ZnN₂ ends, before relaxing and in one cell of its face, in Ca₂ZnN₂, Ca₂ZnN₂ at 2.5 Å", "Nb₂O₅ ends, before relaxing and in one cell of its face, in O, O at 0.9 Å, Nb₂O at 1.5 Å, O at 2.2 Å"], "other_endings": [], "bonding": "shortest distance across 1.98 Å (Nb–N, the film's atom first); contacts within 1.17 times their covalent radii and 0.7 Å of both atoms' shortest: Nb–N 3.2 per nm² at 1.98 Å, O–Zn 3.2 per nm² at 2.16 Å, O–Ca 9.5 per nm² at 2.29–2.50 Å", "structure": {"cell_A": [[5.039, 0.0, 0.0], [-2.52, 6.265, 0.0], [0.0, 0.0, 53.76]], "symbols": "Ca Ca Zn N N Ca Ca Zn N N Ca Ca Zn N N Ca Ca Zn N N Ca Ca Zn N N Ca Ca Zn N N Ca Ca Zn N N Ca Ca Zn N N Ca Ca Zn N N O O Nb O Nb O O O O Nb O Nb O O O O Nb O Nb O O O O Nb O Nb O O O O Nb O Nb O O O O Nb O Nb O O O O Nb O Nb O O", "substrate_atoms": 45, "positions_from_the_learned_potential_A": [[0.0, 4.16, 6.73], [2.52, 2.1, 6.74], [2.52, 6.26, 6.64], [-0.0, 1.82, 6.74], [2.51, 4.44, 6.74], [2.52, 4.23, 9.21], [-0.0, 2.04, 9.21], [0.0, 6.26, 9.18], [2.52, 1.82, 9.19], [-0.0, 4.44, 9.19], [0.0, 4.23, 11.71], [2.52, 2.04, 11.71], [0.0, 0.0, 11.71], [0.0, 1.83, 11.71], [2.52, 4.44, 11.71], [2.52, 4.23, 14.23], [0.0, 2.04, 14.23], [2.52, 0.0, 14.23], [2.52, 1.83, 14.23], [-0.0, 4.44, 14.23], [-0.0, 4.23, 16.75], [2.52, 2.04, 16.75], [0.0, 0.0, 16.75], [0.0, 1.83, 16.75], [2.52, 4.44, 16.75], [2.52, 4.23, 19.27], [0.0, 2.04, 19.27], [2.52, 0.0, 19.27], [2.52, 1.83, 19.27], [-0.0, 4.44, 19.27], [0.0, 4.23, 21.78], [2.52, 2.04, 21.78], [0.0, 0.0, 21.78], [0.0, 1.83, 21.78], [2.52, 4.44, 21.78], [2.52, 4.28, 24.25], [0.0, 2.08, 24.31], [2.52, 0.0, 24.3], [2.52, 1.82, 24.43], [0.0, 4.44, 24.2], [-0.03, 4.49, 26.72], [2.5, 2.26, 26.86], [4.98, 0.12, 27.19], [0.02, 2.14, 27.34], [2.55, 4.66, 26.5], [-1.65, 4.46, 47.12], [0.94, 3.47, 46.13], [2.48, 4.73, 45.72], [4.55, 0.39, 45.95], [-0.15, 2.17, 45.33], [3.25, 2.94, 44.8], [-1.09, 5.4, 44.42], [0.78, 1.91, 43.84], [1.43, 4.47, 43.47], [-0.14, 5.46, 42.87], [3.06, 0.96, 42.87], [2.37, 2.78, 42.77], [-1.06, 3.68, 42.16], [-1.71, 6.14, 41.67], [1.38, 2.73, 41.29], [0.74, 5.2, 40.8], [2.33, 6.16, 40.17], [4.16, 1.67, 40.14], [-0.19, 3.44, 40.12], [3.26, 4.4, 39.49], [1.38, 0.6, 39.0], [0.81, 3.44, 38.62], [1.46, 5.9, 38.14], [2.39, 0.6, 37.51], [3.08, 2.37, 37.48], [2.39, 4.15, 37.46], [-1.06, 5.11, 36.83], [0.82, 1.31, 36.34], [1.38, 4.14, 35.96], [3.26, 0.35, 35.47], [-0.19, 1.31, 34.85], [-0.88, 3.08, 34.82], [-0.19, 4.85, 34.8], [-1.78, 5.81, 34.17], [1.36, 2.01, 33.62], [0.83, 4.81, 33.31], [3.97, 1.03, 32.75], [2.34, 1.99, 32.12], [3.1, 3.75, 32.13], [2.4, 5.51, 32.21], [1.53, 0.11, 31.56], [0.98, 2.59, 30.78], [1.4, 5.41, 30.68], [3.23, 1.65, 30.0], [-0.16, 2.25, 29.33], [-0.52, 4.2, 29.12], [-0.17, 5.99, 29.6], [0.64, 0.43, 29.21], [2.91, 0.16, 27.86]], "relaxed_positions_A": [[0.0, 4.16, 6.73], [2.52, 2.1, 6.74], [2.52, 6.26, 6.64], [-0.0, 1.82, 6.74], [2.51, 4.44, 6.74], [2.52, 4.23, 9.21], [-0.0, 2.04, 9.21], [0.0, 6.26, 9.18], [2.52, 1.82, 9.19], [-0.0, 4.44, 9.19], [0.0, 4.23, 11.71], [2.52, 2.04, 11.71], [0.0, 0.0, 11.71], [0.0, 1.83, 11.71], [2.52, 4.44, 11.71], [2.52, 4.23, 14.23], [0.0, 2.04, 14.23], [2.52, 0.0, 14.23], [2.52, 1.83, 14.23], [0.0, 4.44, 14.23], [0.0, 4.23, 16.75], [2.52, 2.04, 16.75], [0.0, 0.0, 16.75], [0.0, 1.83, 16.75], [2.52, 4.44, 16.75], [2.52, 4.23, 19.27], [0.0, 2.04, 19.27], [2.52, 0.0, 19.27], [2.52, 1.83, 19.27], [0.0, 4.44, 19.27], [0.0, 4.23, 21.78], [2.52, 2.04, 21.78], [0.0, 0.0, 21.78], [0.0, 1.83, 21.78], [2.52, 4.44, 21.78], [2.52, 4.28, 24.28], [-0.0, 2.07, 24.29], [2.52, -0.0, 24.31], [2.52, 1.82, 24.42], [-0.0, 4.43, 24.22], [-0.03, 4.46, 26.74], [2.49, 2.25, 26.87], [4.95, 0.07, 27.18], [0.02, 2.11, 27.37], [2.53, 4.58, 26.57], [-1.65, 4.41, 47.13], [0.94, 3.43, 46.14], [2.47, 4.69, 45.73], [4.55, 0.35, 45.96], [-0.15, 2.12, 45.34], [3.25, 2.89, 44.81], [-1.09, 5.36, 44.43], [0.77, 1.87, 43.86], [1.42, 4.43, 43.48], [-0.14, 5.42, 42.88], [3.05, 0.92, 42.89], [2.37, 2.73, 42.78], [-1.07, 3.64, 42.17], [-1.72, 6.1, 41.69], [1.38, 2.69, 41.3], [0.74, 5.15, 40.81], [2.33, 6.11, 40.18], [4.16, 1.62, 40.16], [-0.19, 3.4, 40.13], [3.26, 4.35, 39.5], [1.38, 0.56, 39.01], [0.81, 3.39, 38.64], [1.46, 5.86, 38.15], [2.38, 0.56, 37.52], [3.08, 2.33, 37.5], [2.38, 4.1, 37.47], [-1.06, 5.06, 36.85], [0.81, 1.26, 36.35], [1.38, 4.1, 35.98], [3.26, 0.3, 35.49], [-0.19, 1.26, 34.86], [-0.88, 3.03, 34.84], [-0.19, 4.81, 34.81], [-1.78, 5.77, 34.18], [1.34, 1.96, 33.63], [0.83, 4.76, 33.34], [3.98, 0.98, 32.79], [2.34, 1.96, 32.13], [3.11, 3.71, 32.19], [2.41, 5.49, 32.21], [1.54, 0.06, 31.59], [1.03, 2.55, 30.78], [1.4, 5.35, 30.7], [3.27, 1.59, 30.06], [-0.15, 2.24, 29.34], [-0.52, 4.17, 29.17], [-0.18, 5.97, 29.6], [0.64, 0.39, 29.23], [2.91, 0.14, 27.87]], "largest_force_eV_per_A": 0.035}, "run_times": ["structure search with the learned potential PET-MAD and D3 (94 atoms): 185 s on 16 vCPUs (Intel Xeon).", "r²SCAN+rVV10 potentials and edges of a bulk crystal in our DFT code, 2 runs (5 to 14 atoms): 7 to 8 s each on 16 vCPUs (Intel Xeon).", "HSE06 band edges of a bulk crystal in our DFT code, 2 runs (5 to 14 atoms): 6 to 19 s each on 16 vCPUs (AMD EPYC, Intel Xeon).", "r²SCAN+rVV10 relaxation of a slab in our DFT code, 3 runs (45 to 94 atoms): 116 to 322 s each on 16 vCPUs (Intel Xeon).", "r²SCAN+rVV10 single point of a slab in our DFT code, 3 runs (45 to 94 atoms): 26 to 114 s each on 16 vCPUs (AMD EPYC, Intel Xeon)."]}